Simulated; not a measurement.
{"material": "P-62m Pd₂Si(10-10) on Pnma TcP₃(100)", "family": "metals on semiconductors and insulators", "design": {"substrate": "TcP3", "film": "Pd2Si", "fit": 1}, "method": "One abrupt interface between two stoichiometric slabs in vacuum, at 0 K, with the film strained to the substrate. Indices are on the axes of each space group's standard setting. Each crystal was relaxed beforehand in r²SCAN+rVV10 in VASP. The learned potential PET-MAD ranked its faces and endings, and with D3 chose the arrangement, and but for magnetic metals and some other magnets set the film's thinning and inner displacements and each slab's far face, which DFT holds as they are. r²SCAN+rVV10 in our DFT code (PAW, 480 eV, dipole correction) relaxed up to 6 Å on each side of the interface, and the same atoms of each slab alone, for up to three pairs of endings. The values are those of the pair with the highest work of separation less the cost of its two cuts, which is the potential's less what the bare slabs gain in DFT. Band edges are those of the unstrained bulk crystals in HSE06, plus any spin–orbit shift from r²SCAN in VASP, lined up by the atoms' potentials in each slab's middle, and followed to the interface along any field there.", "check_against_measurements": {"summary": "The barriers were compared with published measurements on 249 pairs, whatever face was measured and with a pair's two barriers related by its measured gap, and were 0.45 eV off for electrons and 0.53 for holes (root mean square), with the largest misses on wide gaps. Their differences between two substrates under one metal beat predicting none, though for electrons only narrowly without the gaps of over 5 eV, but those between two metals on one substrate didn't: they were 0.44 eV off against 0.38, though 70% of those measured at 0.2 eV or more had the right sign. The works were compared with those of 62 pairs, mostly from liquid drops on ceramics or glass and then raised by 28% (the median by which the solid metals' calculated surface energies exceed their liquids' measured surface tensions), and were 0.76 J/m² too high on average, most of all on nitrides, SiC and diamond, and their differences were worse than predicting none (1.04 against 0.54 J/m²). The dipole is unchecked. Where two metals' barriers were calculated to differ by 0.65 eV or more, the measured difference was typically a third of that, so a ranking of metals is the calculation's, and may not hold in real contacts. The 25 electron barriers that were calculated at 0.6 eV or less, with 1.5 eV or more for holes, were 0.5 eV too low on average. About a fifth of the library was added after this comparison: most of its magnets, ordered alloys and semimetals, every crystal of over 24 atoms, and those with Pr, Nd or a noble gas. Eleven electron barriers with those metals, seven of them Cr's, were then 0.77 eV off, or 0.43 without Cr on BN, which was 2.2 eV too low. Three more were stopped unfinished.", "properties": {"electron barrier": {"bar": "missed, with an error in a change of substrate of 0.63 eV, against a bar of 0.40 and 1.31 for predicting no change", "least_change_taken_as_resolved": "0.65 eV"}, "hole barrier": {"bar": "missed, with an error in a change of substrate of 0.80 eV, against a bar of 0.40 and 1.71 for predicting no change", "least_change_taken_as_resolved": "0.8 eV"}}, "failed": {"a barrier's change between two metals on one substrate": "an error of 0.44 eV, against a bar of 0.40 and 0.38 for predicting no change", "work of separation": "an error in a change of 1.04 J/m², against a bar of 0.45 and 0.54 for predicting no change"}}, "known_limit": "Against measurements of liquid metals on crystals with a gap, this method's works of separation did worse than predicting no change. They are those of ideal, clean faces, and can be many times the measured ones, above all on diamond, SiC and nitrides.", "warnings": ["Nothing tests how far the two crystals would react in time, or whether this interface could be grown. Other faces, endings or oxygen contents can give very different values."], "substrate": {"formula": "TcP3", "space_group": "Pnma", "lattice_lengths_A": [15.343, 3.106, 5.129], "face": "(100)", "cells_in_the_ending": 1, "outer_planes_before_relaxing": "P, Tc at 0.9 Å, P at 1.4 Å, P at 3.0 Å", "on_the_relaxed_bare_face": "each element's outermost atom lies at a depth of 0.0 Å for P and 1.0 Å for Tc", "hse06_gap_eV": 0.95, "r2scan_rvv10_gap_without_spin_orbit_coupling_eV": 0.52, "spin_orbit_coupling_included": true, "bare_ionisation_energy_eV": 5.55, "bare_electron_affinity_eV": 4.6}, "film": {"formula": "Pd2Si", "space_group": "P-62m", "lattice_lengths_A": [6.466, 6.466, 3.492], "face": "(10-10)", "cells_in_the_ending": 1, "outer_planes_before_relaxing": "Pd, Si at 0.3 Å, Pd at 0.7 Å, Pd₂Si at 2.2 Å", "on_the_relaxed_bare_face": "each element's outermost atom lies at a depth of 0.0 Å for Pd and 0.2 Å for Si", "note": "The lattice lengths are the unstrained crystal's, and the bare levels the strained film's.", "bare_work_function_eV": 4.86}, "fit": "3 cells of Pd₂Si(10-10) on 4 of TcP₃(100), with [1-210] along [010], in 63.7 Å² and 177 atoms; the film is strained by −2.1% and −3.9% in the plane and +4.2% along its normal", "values": {"electron_barrier_eV": 0.37, "hole_barrier_eV": 0.58, "work_of_separation_J_per_m2": 2.17, "shortest_distance_across_A": 2.28, "interface_dipole_eV": -0.11}, "standard_errors": {"work_of_separation_J_per_m2": 0.03, "interface_dipole_eV": 0.09, "shortest_distance_across_A": 0.02}, "definitions": {"electron_barrier_eV": "The substrate's conduction edge less the Fermi level.", "hole_barrier_eV": "The Fermi level less the substrate's valence edge.", "work_of_separation_J_per_m2": "The energy to part the interface into two relaxed slabs, with the film still strained.", "shortest_distance_across_A": "The shortest distance between an atom of the substrate and one of the film.", "interface_dipole_eV": "How far joining raises the film's levels against the substrate's, from where a common vacuum level puts them.", "standard_errors": "Rough allowances for tied endings, a field in a slab, charge in r²SCAN's bands or a semimetal's gap on the k-mesh. They aren't statistical, and leave out the method's own error."}, "search": ["the learned potential PET-MAD, with D3's dispersion, relaxed 30 placings of 3 pairs of endings, and has a work of separation of 2.56 J/m² for this one", "TcP₃ ends, before relaxing and in one cell of its face, in P, Tc at 0.9 Å, P at 1.4 Å, P at 3.0 Å", "Pd₂Si ends, before relaxing and in one cell of its face, in Pd, Si at 0.3 Å, Pd at 0.7 Å, Pd₂Si at 2.2 Å"], "other_endings": ["in the same DFT with Pd₂Si ending in Pd, Si at 0.4 Å, Pd at 0.7 Å, Pd at 1.9 Å, which ranks 0.17 J/m² behind: electron barrier 0.37 eV, hole barrier 0.58 eV, dipole −0.28 eV and work of separation 2.11 J/m², with a bare work function of 4.69 eV for Pd₂Si and Pd–P nearest across (its joined cell's furthest atom, of Pd, moved 0.54 Å)", "in the same DFT with Pd₂Si ending in Pd₂Si, Pd at 1.5 Å, Si at 1.9 Å, Pd at 2.2 Å, which ranks 0.21 J/m² behind: electron barrier 0.28 eV, hole barrier 0.67 eV, dipole −0.10 eV and work of separation 2.07 J/m², with a bare work function of 4.78 eV for Pd₂Si and Si–P nearest across (its joined cell's furthest atom, of Pd, moved 0.51 Å)", "another pair of endings ties with the first, in this ranking or in the potential's alone, so its values could have come first"], "bonding": "shortest distance across 2.28 Å (Si–P, the film's atom first); contacts within 1.17 times their covalent radii and 0.7 Å of both atoms' shortest: Si–P 3.1 per nm² at 2.28–2.43 Å, Pd–P 11.0 per nm² at 2.31–2.82 Å, Si–Tc 1.6 per nm² at 2.65 Å, Pd–Tc 6.3 per nm² at 2.79–3.09 Å", "structure": {"cell_A": [[6.211, 0.0, 0.0], [0.0, 10.259, 0.0], [0.0, 0.0, 53.76]], "symbols": "P Tc P P P P Tc P P Tc P P P P Tc P P Tc P P P P Tc P P Tc P P P P Tc P P Tc P P P P Tc P P Tc P P P P Tc P P Tc P P P P Tc P P Tc P P P P Tc P P Tc P P P P Tc P P Tc P P P P Tc P P Tc P P P P Tc P P Tc P P P P Tc P Pd Si Pd Pd Pd Si Pd Si Pd Pd Si Pd Pd Pd Si Pd Si Pd Pd Si Pd Pd Pd Si Pd Si Pd Pd Si Pd Pd Pd Si Pd Si Pd Pd Si Pd Pd Pd Si Pd Si Pd Pd Si Pd Pd Pd Si Pd Si Pd Pd Si Pd Pd Pd Si Pd Si Pd Pd Si Pd Pd Pd Si Pd Si Pd Pd Si Pd Pd Pd Si Pd Si Pd", "substrate_atoms": 96, "positions_from_the_learned_potential_A": [[2.32, 2.45, 7.38], [0.77, 0.88, 8.29], [2.32, 4.25, 8.6], [0.77, 1.86, 10.27], [2.33, 3.37, 10.65], [0.78, 0.92, 12.27], [2.33, 4.36, 12.76], [0.78, 2.68, 13.63], [2.33, 0.11, 14.96], [0.78, 1.8, 15.82], [2.33, 3.48, 16.31], [0.78, 0.75, 17.94], [2.33, 4.38, 18.32], [0.78, 1.64, 19.94], [2.33, 3.33, 20.43], [0.78, 5.02, 21.3], [2.33, 2.45, 22.63], [0.78, 0.77, 23.5], [2.32, 4.2, 23.99], [0.78, 1.67, 25.64], [2.28, 3.24, 25.99], [0.8, 0.69, 27.68], [2.17, 4.24, 27.97], [0.69, 2.57, 28.82], [2.32, 7.58, 7.38], [0.77, 6.01, 8.29], [2.32, 9.38, 8.6], [0.77, 6.98, 10.27], [2.33, 8.5, 10.65], [0.78, 6.05, 12.27], [2.33, 9.49, 12.76], [0.78, 7.81, 13.63], [2.33, 5.24, 14.96], [0.78, 6.93, 15.82], [2.33, 8.61, 16.31], [0.78, 5.88, 17.94], [2.33, 9.51, 18.32], [0.78, 6.77, 19.94], [2.33, 8.46, 20.43], [0.78, 10.15, 21.3], [2.33, 7.58, 22.63], [0.78, 5.89, 23.5], [2.34, 9.35, 23.99], [0.78, 6.98, 25.59], [2.36, 8.46, 26.02], [0.76, 6.01, 27.54], [2.49, 9.34, 28.16], [0.92, 7.71, 28.91], [5.42, 2.45, 7.38], [3.87, 0.88, 8.29], [5.42, 4.25, 8.6], [3.88, 1.86, 10.27], [5.43, 3.37, 10.65], [3.88, 0.92, 12.27], [5.43, 4.36, 12.76], [3.88, 2.68, 13.63], [5.43, 0.11, 14.96], [3.88, 1.8, 15.82], [5.43, 3.48, 16.31], [3.88, 0.75, 17.94], [5.43, 4.38, 18.32], [3.88, 1.64, 19.94], [5.43, 3.33, 20.43], [3.88, 5.02, 21.3], [5.43, 2.45, 22.63], [3.88, 0.77, 23.5], [5.44, 4.2, 23.97], [3.87, 1.76, 25.6], [5.46, 3.23, 25.96], [3.88, 0.83, 27.59], [5.55, 4.25, 27.9], [3.91, 2.74, 28.67], [5.42, 7.58, 7.38], [3.87, 6.01, 8.29], [5.42, 9.38, 8.6], [3.88, 6.98, 10.27], [5.43, 8.5, 10.65], [3.88, 6.05, 12.27], [5.43, 9.49, 12.76], [3.88, 7.81, 13.63], [5.43, 5.24, 14.96], [3.88, 6.93, 15.82], [5.43, 8.61, 16.31], [3.88, 5.88, 17.94], [5.43, 9.51, 18.32], [3.88, 6.77, 19.94], [5.43, 8.46, 20.43], [3.88, 10.15, 21.3], [5.43, 7.58, 22.63], [3.88, 5.89, 23.5], [5.43, 9.35, 24.0], [3.88, 6.93, 25.57], [5.42, 8.45, 26.04], [3.88, 5.79, 27.43], [5.32, 9.39, 28.16], [3.86, 7.52, 28.74], [5.43, 7.87, 46.38], [3.82, 9.58, 46.12], [1.48, 9.58, 45.9], [3.17, 7.87, 44.38], [5.35, 9.58, 44.15], [0.79, 7.87, 44.32], [1.62, 9.58, 42.72], [3.91, 9.59, 42.28], [5.76, 7.87, 41.94], [2.61, 7.87, 40.72], [0.81, 9.59, 40.4], [4.71, 9.58, 40.0], [0.11, 7.86, 38.44], [2.26, 9.58, 38.44], [3.91, 7.87, 38.44], [4.71, 9.58, 36.88], [0.81, 9.58, 36.49], [2.61, 7.88, 36.16], [5.77, 7.89, 34.95], [3.93, 9.58, 34.6], [1.64, 9.56, 34.14], [3.17, 7.88, 32.4], [5.35, 9.58, 32.7], [0.82, 7.87, 32.58], [1.52, 9.58, 30.89], [3.83, 9.69, 30.45], [5.5, 7.89, 30.56], [5.43, 1.03, 46.38], [3.82, 2.74, 46.12], [1.48, 2.74, 45.9], [3.17, 1.03, 44.38], [5.35, 2.74, 44.15], [0.79, 1.03, 44.32], [1.62, 2.74, 42.72], [3.91, 2.75, 42.28], [5.76, 1.03, 41.94], [2.61, 1.04, 40.72], [0.81, 2.75, 40.4], [4.71, 2.74, 40.0], [0.11, 1.02, 38.44], [2.26, 2.74, 38.44], [3.91, 1.03, 38.44], [4.71, 2.74, 36.88], [0.81, 2.74, 36.49], [2.61, 1.04, 36.16], [5.78, 1.01, 34.95], [3.89, 2.72, 34.64], [1.62, 2.74, 34.14], [3.16, 0.97, 32.48], [5.33, 2.7, 32.77], [0.79, 1.0, 32.59], [1.44, 2.8, 31.03], [3.8, 2.66, 30.9], [5.59, 1.01, 30.46], [5.43, 4.45, 46.38], [3.82, 6.16, 46.12], [1.48, 6.16, 45.9], [3.17, 4.45, 44.38], [5.35, 6.16, 44.15], [0.79, 4.45, 44.32], [1.62, 6.16, 42.72], [3.91, 6.17, 42.28], [5.76, 4.45, 41.94], [2.61, 4.46, 40.72], [0.81, 6.17, 40.4], [4.71, 6.16, 40.0], [0.11, 4.44, 38.44], [2.26, 6.16, 38.44], [3.91, 4.45, 38.44], [4.71, 6.16, 36.88], [0.81, 6.16, 36.49], [2.61, 4.46, 36.16], [5.75, 4.46, 34.93], [3.9, 6.19, 34.62], [1.62, 6.19, 34.16], [3.14, 4.49, 32.49], [5.32, 6.22, 32.76], [0.74, 4.5, 32.65], [1.44, 6.1, 30.79], [3.76, 6.19, 30.69], [5.37, 4.48, 30.64]], "relaxed_positions_A": [[2.32, 2.45, 7.38], [0.77, 0.88, 8.29], [2.32, 4.25, 8.6], [0.77, 1.86, 10.27], [2.33, 3.37, 10.65], [0.78, 0.92, 12.27], [2.33, 4.36, 12.76], [0.78, 2.68, 13.63], [2.33, 0.11, 14.96], [0.78, 1.8, 15.82], [2.33, 3.48, 16.31], [0.78, 0.75, 17.94], [2.33, 4.38, 18.32], [0.78, 1.64, 19.94], [2.33, 3.33, 20.43], [0.78, 5.02, 21.3], [2.33, 2.45, 22.63], [0.78, 0.77, 23.5], [2.33, 4.21, 23.99], [0.79, 1.73, 25.61], [2.31, 3.29, 26.0], [0.77, 0.8, 27.65], [2.21, 4.3, 28.02], [0.81, 2.61, 28.85], [2.32, 7.58, 7.38], [0.77, 6.01, 8.29], [2.32, 9.38, 8.6], [0.77, 6.98, 10.27], [2.33, 8.5, 10.65], [0.78, 6.05, 12.27], [2.33, 9.49, 12.76], [0.78, 7.81, 13.63], [2.33, 5.24, 14.96], [0.78, 6.93, 15.82], [2.33, 8.61, 16.31], [0.78, 5.88, 17.94], [2.33, 9.51, 18.32], [0.78, 6.77, 19.94], [2.33, 8.46, 20.43], [0.78, 10.15, 21.3], [2.33, 7.58, 22.63], [0.78, 5.89, 23.5], [2.34, 9.34, 24.0], [0.78, 6.97, 25.59], [2.34, 8.46, 26.02], [0.8, 6.08, 27.57], [2.35, 9.39, 28.19], [0.83, 7.71, 29.04], [5.42, 2.45, 7.38], [3.87, 0.88, 8.29], [5.42, 4.25, 8.6], [3.88, 1.86, 10.27], [5.43, 3.37, 10.65], [3.88, 0.92, 12.27], [5.43, 4.36, 12.76], [3.88, 2.68, 13.63], [5.43, 0.11, 14.96], [3.88, 1.8, 15.82], [5.43, 3.48, 16.31], [3.88, 0.75, 17.94], [5.43, 4.38, 18.32], [3.88, 1.64, 19.94], [5.43, 3.33, 20.43], [3.88, 5.02, 21.3], [5.43, 2.45, 22.63], [3.88, 0.77, 23.5], [5.44, 4.21, 23.98], [3.86, 1.77, 25.62], [5.45, 3.26, 25.98], [3.87, 0.85, 27.64], [5.67, 4.27, 27.97], [3.99, 2.73, 28.79], [5.42, 7.58, 7.38], [3.87, 6.01, 8.29], [5.42, 9.38, 8.6], [3.88, 6.98, 10.27], [5.43, 8.5, 10.65], [3.88, 6.05, 12.27], [5.43, 9.49, 12.76], [3.88, 7.81, 13.63], [5.43, 5.24, 14.96], [3.88, 6.93, 15.82], [5.43, 8.61, 16.31], [3.88, 5.88, 17.94], [5.43, 9.51, 18.32], [3.88, 6.77, 19.94], [5.43, 8.46, 20.43], [3.88, 10.15, 21.3], [5.43, 7.58, 22.63], [3.88, 5.89, 23.5], [5.43, 9.34, 24.0], [3.89, 6.92, 25.61], [5.43, 8.46, 26.04], [3.94, 5.86, 27.53], [5.39, 9.43, 28.12], [3.78, 7.63, 28.76], [5.02, 7.97, 46.44], [3.42, 9.68, 46.18], [1.08, 9.68, 45.97], [2.77, 7.97, 44.45], [4.94, 9.68, 44.22], [0.38, 7.97, 44.39], [1.22, 9.68, 42.79], [3.5, 9.69, 42.35], [5.36, 7.97, 42.01], [2.21, 7.97, 40.79], [0.41, 9.68, 40.46], [4.3, 9.68, 40.07], [-0.29, 7.96, 38.51], [1.85, 9.68, 38.51], [3.51, 7.97, 38.51], [4.3, 9.68, 36.95], [0.41, 9.68, 36.56], [2.21, 7.97, 36.23], [5.38, 7.99, 35.01], [3.54, 9.68, 34.66], [1.25, 9.66, 34.22], [2.79, 8.01, 32.48], [4.96, 9.67, 32.73], [0.44, 7.98, 32.64], [1.14, 9.76, 30.95], [3.46, 9.74, 30.56], [5.22, 7.98, 30.57], [5.02, 1.13, 46.44], [3.42, 2.84, 46.18], [1.08, 2.84, 45.97], [2.77, 1.13, 44.45], [4.94, 2.84, 44.22], [0.38, 1.13, 44.39], [1.22, 2.84, 42.79], [3.5, 2.85, 42.35], [5.36, 1.13, 42.01], [2.21, 1.13, 40.79], [0.41, 2.84, 40.46], [4.3, 2.84, 40.07], [-0.29, 1.12, 38.51], [1.85, 2.84, 38.51], [3.51, 1.13, 38.51], [4.3, 2.84, 36.95], [0.41, 2.84, 36.56], [2.21, 1.13, 36.23], [5.39, 1.1, 35.01], [3.5, 2.83, 34.71], [1.23, 2.85, 34.2], [2.78, 1.08, 32.62], [4.94, 2.82, 32.84], [0.38, 1.1, 32.67], [1.04, 2.88, 31.13], [3.38, 2.77, 30.99], [5.13, 1.12, 30.5], [5.02, 4.55, 46.44], [3.42, 6.26, 46.18], [1.08, 6.26, 45.97], [2.77, 4.55, 44.45], [4.94, 6.26, 44.22], [0.38, 4.55, 44.39], [1.22, 6.26, 42.79], [3.5, 6.27, 42.35], [5.36, 4.55, 42.01], [2.21, 4.55, 40.79], [0.41, 6.26, 40.46], [4.3, 6.26, 40.07], [-0.29, 4.54, 38.51], [1.85, 6.26, 38.51], [3.51, 4.55, 38.51], [4.3, 6.26, 36.95], [0.41, 6.26, 36.56], [2.21, 4.55, 36.23], [5.37, 4.58, 35.0], [3.52, 6.27, 34.68], [1.25, 6.29, 34.21], [2.77, 4.6, 32.56], [4.94, 6.33, 32.79], [0.34, 4.6, 32.7], [1.09, 6.16, 30.89], [3.4, 6.33, 30.77], [4.95, 4.58, 30.65]], "largest_force_eV_per_A": 0.062}, "run_times": ["structure search with the learned potential PET-MAD and D3 (177 atoms): 395 s on 16 vCPUs (AMD EPYC).", "r²SCAN+rVV10 potentials and edges of a bulk crystal in our DFT code (16 atoms): 4 s on 16 vCPUs (AMD EPYC).", "HSE06 band edges of a bulk crystal in our DFT code (16 atoms): 11 s on 16 vCPUs (AMD EPYC).", "r²SCAN+rVV10 relaxation of a slab in our DFT code, 8 runs (81 to 177 atoms): 198 to 2,951 s each on 16 vCPUs (Intel Xeon).", "r²SCAN+rVV10 single point of a slab in our DFT code, 3 runs (177 atoms): 361 to 787 s each on 60 vCPUs (Intel Xeon).", "r²SCAN+rVV10 single point of a slab in our DFT code, 4 runs (81 to 96 atoms): 169 to 468 s each on 16 vCPUs (Intel Xeon)."]}